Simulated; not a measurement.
{"material": "R-3 ZnPdF₆(0001) on Pnnm RuP₂(010)", "family": "junctions of semiconductors and insulators", "design": {"substrate": "RuP2", "film": "ZnPdF6", "fit": 1}, "method": "One abrupt interface between two stoichiometric slabs in vacuum, at 0 K, with the film strained to the substrate. Indices are on the axes of each space group's standard setting. Each crystal was relaxed beforehand in r²SCAN+rVV10 in VASP. The learned potential PET-MAD ranked its faces and endings, and with D3 chose the arrangement, and but for magnetic metals and some other magnets set the film's thinning and inner displacements and each slab's far face, which DFT holds as they are. r²SCAN+rVV10 in our DFT code (PAW, 480 eV, dipole correction) relaxed up to 6 Å on each side of the interface, and the same atoms of each slab alone, for up to three pairs of endings. The values are those of the pair with the highest work of separation less the cost of its two cuts, which is the potential's less what the bare slabs gain in DFT. Band edges are those of the unstrained bulk crystals in HSE06, plus any spin–orbit shift from r²SCAN in VASP, lined up by the atoms' potentials in each slab's middle, and followed to the interface along any field there.", "check_against_measurements": {"summary": "The valence offsets were compared with published measurements on 103 pairs, whatever face was measured, and the conduction offsets on 40, many of them derived from measured gaps. They were 0.91 and 0.93 eV off (root mean square). Half of the valence offsets were within 0.38 eV, but 19 missed by over 1 eV, and the worst by 3.9 eV. Sorted afterwards, those with a face that is said to be made neutral by a partly filled plane, or with a warning of a field, did no better than predicting no change, and those with a gap of over 6 eV were about 1.2 eV off. The work and the dipole are unchecked. About a fifth of the library was added after this comparison: most of its magnets, ordered alloys and semimetals, every crystal of over 24 atoms, and those with Pr, Nd or a noble gas.", "properties": {"valence offset": {"bar": "missed, with a mean error in a change of 0.92 eV, against a bar of 0.35 and 1.76 for predicting no change", "least_change_taken_as_resolved": "0.95 eV"}, "conduction offset": {"bar": "missed, with a mean error in a change of 0.70 eV, against a bar of 0.35 and 1.42 for predicting no change", "least_change_taken_as_resolved": "0.95 eV"}}}, "known_limit": "Our DFT code often warns that a k-mesh, which is shifted off Γ, lacks the crystal's symmetry. For 107 bulk crystals with that warning, the HSE06 gaps were within 0.1 eV of VASP's. Its effect on the slabs is untested.", "warnings": ["Nothing tests how far the two crystals would react in time, or whether this interface could be grown. Other faces, endings or oxygen contents can give very different values."], "caution": "Some of these results are doubtful; see the notes after them.", "substrate": {"formula": "RuP2", "space_group": "Pnnm", "lattice_lengths_A": [5.105, 5.891, 2.889], "face": "(010)", "cells_in_the_ending": 1, "outer_planes_before_relaxing": "P, Ru at 0.7 Å, P at 1.5 Å, P at 2.9 Å", "on_the_relaxed_bare_face": "each element's outermost atom lies at a depth of 0.0 Å for P and 0.9 Å for Ru", "hse06_gap_eV": 1.05, "r2scan_rvv10_gap_without_spin_orbit_coupling_eV": 0.61, "spin_orbit_coupling_included": true, "bare_ionisation_energy_eV": 6.23, "bare_electron_affinity_eV": 5.18}, "film": {"formula": "ZnPdF6", "space_group": "R-3", "lattice_lengths_A": [4.864, 4.864, 13.649], "face": "(0001)", "cells_in_the_ending": 2, "outer_planes_before_relaxing": "Zn, F₆ at 1.2 Å, Pd₂ at 2.3 Å", "on_the_relaxed_bare_face": "each element's outermost atom lies at a depth of 0.0 Å for F, 0.9 Å for Zn and 1.2 Å for Pd", "note": "The lattice lengths are the unstrained crystal's, and the bare levels the strained film's.", "hse06_gap_eV": 3.9, "r2scan_rvv10_gap_without_spin_orbit_coupling_eV": 2.19, "spin_orbit_coupling_included": true, "bare_ionisation_energy_eV": 11.54, "bare_electron_affinity_eV": 7.64}, "fit": "2 cells of ZnPdF₆(0001) on 3 of RuP₂(010), with [11-20] along [100], in 44.2 Å² and 136 atoms; the film is strained by +4.9% and +2.9% in the plane and −3.6% along its normal", "values": {"valence_offset_eV": -2.3, "conduction_offset_eV": 0.56, "work_of_separation_J_per_m2": 3.09, "shortest_distance_across_A": 1.55, "interface_dipole_eV": 3.01, "alignment": "straddling (type I), with the lower conduction edge in RuP₂ and the higher valence edge in RuP₂"}, "standard_errors": {}, "definitions": {"valence_offset_eV": "The film's valence edge less the substrate's.", "conduction_offset_eV": "The film's conduction edge less the substrate's.", "work_of_separation_J_per_m2": "The energy to part the interface into two relaxed slabs, with the film still strained.", "shortest_distance_across_A": "The shortest distance between an atom of the substrate and one of the film.", "interface_dipole_eV": "How far joining raises the film's levels against the substrate's, from where a common vacuum level puts them."}, "search": ["the learned potential PET-MAD, with D3's dispersion, relaxed 32 placings, and has a work of separation of 3.67 J/m² for this one", "RuP₂ ends, before relaxing and in one cell of its face, in P, Ru at 0.7 Å, P at 1.5 Å, P at 2.9 Å", "ZnPdF₆(0001) is made neutral by a partly filled outer plane, and ends, before relaxing and in 2 cells of its face, in Zn, F₆ at 1.2 Å, Pd₂ at 2.3 Å"], "other_endings": [], "bonding": "shortest distance across 1.55 Å (F–P, the film's atom first); contacts within 1.17 times their covalent radii and 0.7 Å of both atoms' shortest: F–P 6.8 per nm² at 1.55–1.58 Å, F–Ru 6.8 per nm² at 2.03–2.15 Å", "structure": {"cell_A": [[0.0, 5.105, 0.0], [-8.667, 0.0, 0.0], [0.0, 0.0, 53.76]], "symbols": "P Ru P P Ru P P Ru P P Ru P P Ru P P Ru P P Ru P P Ru P P Ru P P Ru P P Ru P P Ru P P Ru P P Ru P P Ru P P Ru P P Ru P P Ru P P Ru P P Ru P P Ru P P Ru P P Ru P P Ru P Zn F F F F F F Pd Pd F F F F F F Zn Zn F F F F F F Pd Pd F F F F F F Zn Zn F F F F F F Pd Pd F F F F F F Zn Zn F F F F F F Pd Pd F F F F F F Zn", "substrate_atoms": 72, "positions_from_the_learned_potential_A": [[-5.78, 4.3, 7.25], [-4.34, 2.59, 8.05], [-5.78, 0.86, 8.71], [-4.33, 3.39, 10.15], [-5.78, 0.0, 10.92], [-4.33, 1.72, 11.63], [-5.78, 4.28, 13.1], [-4.33, 2.55, 13.84], [-5.78, 0.83, 14.59], [-4.33, 3.38, 16.05], [-5.78, 0.0, 16.79], [-4.33, 1.72, 17.53], [-5.78, 4.28, 18.99], [-4.33, 2.55, 19.74], [-5.78, 0.83, 20.48], [-4.33, 3.38, 21.94], [-5.78, 0.0, 22.68], [-4.33, 1.72, 23.43], [-5.78, 4.28, 24.88], [-4.33, 2.56, 25.62], [-5.78, 0.82, 26.35], [-4.34, 3.43, 27.78], [-5.79, 0.05, 28.5], [-4.35, 1.7, 29.08], [-2.89, 4.3, 7.25], [-1.45, 2.59, 8.05], [-2.89, 0.86, 8.71], [-1.44, 3.39, 10.15], [-2.89, 0.0, 10.92], [-1.44, 1.72, 11.63], [-2.89, 4.28, 13.1], [-1.44, 2.55, 13.84], [-2.89, 0.83, 14.59], [-1.44, 3.38, 16.05], [-2.89, 0.0, 16.79], [-1.44, 1.72, 17.53], [-2.89, 4.28, 18.99], [-1.44, 2.55, 19.74], [-2.89, 0.83, 20.48], [-1.44, 3.38, 21.94], [-2.89, 0.0, 22.68], [-1.44, 1.72, 23.43], [-2.89, 4.28, 24.88], [-1.45, 2.55, 25.63], [-2.89, 0.82, 26.37], [-1.45, 3.43, 27.8], [-2.88, 0.06, 28.52], [-1.44, 1.7, 29.1], [-0.0, 4.3, 7.25], [-7.22, 2.59, 8.05], [-8.67, 0.86, 8.71], [-7.22, 3.39, 10.15], [-8.67, 0.0, 10.92], [-7.22, 1.72, 11.63], [0.0, 4.28, 13.1], [-7.22, 2.55, 13.84], [0.0, 0.83, 14.59], [-7.22, 3.38, 16.05], [0.0, 0.0, 16.79], [-7.22, 1.72, 17.53], [0.0, 4.28, 18.99], [-7.22, 2.55, 19.74], [0.0, 0.83, 20.48], [-7.22, 3.38, 21.94], [0.0, 0.0, 22.68], [-7.22, 1.72, 23.43], [-8.67, 4.28, 24.89], [-7.23, 2.55, 25.62], [-8.66, 0.82, 26.37], [-7.23, 3.41, 27.8], [-8.67, 0.06, 28.52], [-7.22, 1.69, 29.14], [-8.65, 1.65, 45.57], [-3.0, 3.17, 46.42], [-1.55, 0.95, 46.49], [-4.25, 0.82, 46.35], [-7.14, 0.68, 46.43], [-5.69, 3.48, 46.39], [-8.33, 3.36, 46.51], [-2.95, 1.65, 45.36], [-7.04, 4.21, 45.37], [-2.75, 0.04, 44.21], [-4.28, 2.4, 44.18], [-1.4, 2.53, 44.33], [-7.15, 2.55, 44.31], [-8.57, 5.06, 44.34], [-5.81, 5.06, 44.17], [-1.43, 4.22, 43.09], [-5.71, 1.64, 43.06], [-4.37, 0.69, 42.0], [-2.9, 3.46, 42.01], [-5.63, 3.34, 42.01], [-0.04, 3.25, 42.0], [-7.23, 0.9, 42.01], [-1.3, 0.78, 42.01], [-4.3, 4.2, 40.92], [-8.63, 1.65, 40.92], [-4.23, 2.61, 39.84], [-5.7, 4.95, 39.83], [-2.97, 5.06, 39.83], [-8.56, 0.05, 39.84], [-1.37, 2.39, 39.83], [-7.3, 2.51, 39.83], [-2.86, 1.65, 38.73], [-7.19, 4.2, 38.73], [-5.81, 3.25, 37.61], [-4.34, 0.9, 37.62], [-7.07, 0.78, 37.62], [-1.48, 0.69, 37.61], [-0.01, 3.46, 37.62], [-2.74, 3.34, 37.62], [-5.75, 1.65, 36.53], [-1.41, 4.2, 36.53], [-5.68, 0.05, 35.45], [-7.15, 2.39, 35.45], [-4.41, 2.51, 35.44], [-1.34, 2.61, 35.45], [-2.81, 4.95, 35.45], [-0.08, 5.06, 35.44], [-4.28, 4.16, 34.51], [-0.02, 1.66, 34.38], [-7.85, 0.69, 32.88], [-5.52, 2.56, 33.03], [-8.6, 3.25, 33.01], [-2.74, 3.44, 33.16], [-1.81, 0.86, 33.03], [-4.77, 5.09, 32.84], [-6.72, 4.18, 32.82], [-3.68, 1.68, 32.97], [-7.23, 2.12, 30.63], [-0.04, 4.47, 30.52], [-5.83, 4.44, 30.39], [-2.75, 4.55, 30.56], [-4.36, 2.22, 30.55], [-1.45, 2.13, 30.63], [-1.33, 4.35, 31.97]], "relaxed_positions_A": [[-5.78, 4.3, 7.25], [-4.34, 2.59, 8.05], [-5.78, 0.86, 8.71], [-4.33, 3.39, 10.15], [-5.78, 0.0, 10.92], [-4.33, 1.72, 11.63], [-5.78, 4.28, 13.1], [-4.33, 2.55, 13.84], [-5.78, 0.83, 14.59], [-4.33, 3.38, 16.05], [-5.78, 0.0, 16.79], [-4.33, 1.72, 17.53], [-5.78, 4.28, 18.99], [-4.33, 2.55, 19.74], [-5.78, 0.83, 20.48], [-4.33, 3.38, 21.94], [-5.78, 0.0, 22.68], [-4.33, 1.72, 23.43], [-5.78, 4.27, 24.87], [-4.33, 2.55, 25.62], [-5.78, 0.82, 26.37], [-4.33, 3.44, 27.77], [-5.79, 0.05, 28.53], [-4.35, 1.72, 29.09], [-2.89, 4.3, 7.25], [-1.45, 2.59, 8.05], [-2.89, 0.86, 8.71], [-1.44, 3.39, 10.15], [-2.89, 0.0, 10.92], [-1.44, 1.72, 11.63], [-2.89, 4.28, 13.1], [-1.44, 2.55, 13.84], [-2.89, 0.83, 14.59], [-1.44, 3.38, 16.05], [-2.89, 0.0, 16.79], [-1.44, 1.72, 17.53], [-2.89, 4.28, 18.99], [-1.44, 2.55, 19.74], [-2.89, 0.83, 20.48], [-1.44, 3.38, 21.94], [-2.89, 0.0, 22.68], [-1.44, 1.72, 23.43], [-2.89, 4.26, 24.87], [-1.44, 2.54, 25.63], [-2.89, 0.82, 26.37], [-1.44, 3.44, 27.78], [-2.87, 0.07, 28.55], [-1.44, 1.73, 29.11], [-0.0, 4.3, 7.25], [-7.22, 2.59, 8.05], [-8.67, 0.86, 8.71], [-7.22, 3.39, 10.15], [-8.67, 0.0, 10.92], [-7.22, 1.72, 11.63], [0.0, 4.28, 13.1], [-7.22, 2.55, 13.84], [0.0, 0.83, 14.59], [-7.22, 3.38, 16.05], [0.0, 0.0, 16.79], [-7.22, 1.72, 17.53], [0.0, 4.28, 18.99], [-7.22, 2.55, 19.74], [0.0, 0.83, 20.48], [-7.22, 3.38, 21.94], [0.0, 0.0, 22.68], [-7.22, 1.72, 23.43], [-8.67, 4.26, 24.87], [-7.22, 2.54, 25.63], [-8.66, 0.82, 26.37], [-7.22, 3.43, 27.79], [-8.67, 0.06, 28.53], [-7.21, 1.72, 29.15], [-8.71, 1.58, 45.54], [-3.07, 3.1, 46.39], [-1.61, 0.89, 46.46], [-4.31, 0.75, 46.32], [-7.2, 0.61, 46.4], [-5.76, 3.41, 46.36], [-8.4, 3.29, 46.47], [-3.01, 1.58, 45.33], [-7.1, 4.14, 45.34], [-2.81, -0.03, 44.18], [-4.34, 2.33, 44.15], [-1.46, 2.46, 44.3], [-7.21, 2.48, 44.28], [-8.64, 4.99, 44.31], [-5.87, 5.0, 44.14], [-1.49, 4.15, 43.06], [-5.78, 1.58, 43.03], [-4.43, 0.63, 41.97], [-2.96, 3.39, 41.98], [-5.69, 3.27, 41.98], [-0.1, 3.18, 41.97], [-7.3, 0.84, 41.98], [-1.36, 0.72, 41.98], [-4.36, 4.13, 40.89], [-8.7, 1.58, 40.89], [-4.29, 2.54, 39.81], [-5.77, 4.88, 39.8], [-3.03, 5.0, 39.8], [-8.63, -0.01, 39.81], [-1.43, 2.33, 39.8], [-7.37, 2.45, 39.8], [-2.92, 1.58, 38.7], [-7.25, 4.13, 38.7], [-5.88, 3.18, 37.58], [-4.41, 0.84, 37.59], [-7.14, 0.72, 37.59], [-1.54, 0.63, 37.58], [-0.07, 3.39, 37.59], [-2.8, 3.27, 37.59], [-5.81, 1.58, 36.5], [-1.48, 4.13, 36.5], [-5.74, -0.01, 35.42], [-7.21, 2.33, 35.42], [-4.48, 2.45, 35.41], [-1.41, 2.54, 35.42], [-2.88, 4.88, 35.42], [-0.14, 5.0, 35.41], [-4.33, 4.09, 34.44], [-0.09, 1.61, 34.3], [-7.83, 0.71, 32.85], [-5.49, 2.58, 33.0], [-8.63, 3.25, 33.02], [-2.74, 3.47, 33.14], [-1.74, 0.87, 33.08], [-4.82, 5.1, 32.84], [-6.72, 4.17, 32.82], [-3.65, 1.66, 32.97], [-7.23, 2.13, 30.64], [-0.04, 4.47, 30.54], [-5.84, 4.42, 30.42], [-2.73, 4.59, 30.6], [-4.33, 2.24, 30.56], [-1.44, 2.14, 30.63], [-1.32, 4.36, 32.0]], "largest_force_eV_per_A": 0.046}, "notes_on_the_results": {"warnings": ["Alone, the slab of ZnPdF₆ has states deep in its gap, as a face that isn't fully reconstructed does. Its bare levels, the dipole and the work may therefore be far from a real surface's, and so may the line-up where the crystals hardly bond.", "The joined cell has next to no gap in r²SCAN, so the offsets depend on how the states there are filled.", "The joined cell has rearranged, moving an atom of Zn in ZnPdF₆ by 2.1 Å, and another search could end elsewhere.", "The crystals have begun to react or mix, and the values include that. These atoms have lost at least half of their shortest bonds to their own crystal, and are bonded to the other: 3 F of ZnPdF₆ (from Pd to P) and 3 F of ZnPdF₆ (from Pd to Ru).", "Alone, the slab of ZnPdF₆ has rearranged, moving an atom of Zn by 1.9 Å, much as in the joined cell. Its bare levels are that slab's, and the work is measured against it."]}, "run_times": ["structure search with the learned potential PET-MAD and D3 (136 atoms): 323 s on 16 vCPUs (AMD EPYC).", "r²SCAN+rVV10 potentials and edges of a bulk crystal in our DFT code, 2 runs (6 to 8 atoms): 6 to 8 s each on 16 vCPUs (AMD EPYC).", "HSE06 band edges of a bulk crystal in our DFT code, 2 runs (6 to 8 atoms): 5 to 15 s each on 16 vCPUs (AMD EPYC).", "r²SCAN+rVV10 relaxation of a slab in our DFT code, 3 runs (64 to 136 atoms): 86 to 903 s each on 16 vCPUs (AMD EPYC, Intel Xeon).", "r²SCAN+rVV10 single point of a slab in our DFT code, 3 runs (64 to 136 atoms): 50 to 178 s each on 16 vCPUs (AMD EPYC, Intel Xeon)."]}